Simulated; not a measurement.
{"material": "Fm-3m AcH₂(111) on Cmc2₁ K₂S₃(110)", "family": "metals on semiconductors and insulators", "design": {"substrate": "K2S3", "film": "AcH2", "fit": 1}, "method": "One abrupt interface between two stoichiometric slabs in vacuum, at 0 K, with the film strained to the substrate. Indices are on the axes of each space group's standard setting. Each crystal was relaxed beforehand in r²SCAN+rVV10 in VASP. The learned potential PET-MAD ranked its faces and endings, and with D3 chose the arrangement, and but for magnetic metals and some other magnets set the film's thinning and inner displacements and each slab's far face, which DFT holds as they are. r²SCAN+rVV10 in our DFT code (PAW, 480 eV, dipole correction) relaxed up to 6 Å on each side of the interface, and the same atoms of each slab alone, for up to three pairs of endings. The values are those of the pair with the highest work of separation less the cost of its two cuts, which is the potential's less what the bare slabs gain in DFT. Band edges are those of the unstrained bulk crystals in HSE06, plus any spin–orbit shift from r²SCAN in VASP, lined up by the atoms' potentials in each slab's middle, and followed to the interface along any field there.", "check_against_measurements": {"summary": "The barriers were compared with published measurements on 249 pairs, whatever face was measured and with a pair's two barriers related by its measured gap, and were 0.45 eV off for electrons and 0.53 for holes (root mean square), with the largest misses on wide gaps. Their differences between two substrates under one metal beat predicting none, though for electrons only narrowly without the gaps of over 5 eV, but those between two metals on one substrate didn't: they were 0.44 eV off against 0.38, though 70% of those measured at 0.2 eV or more had the right sign. The works were compared with those of 62 pairs, mostly from liquid drops on ceramics or glass and then raised by 28% (the median by which the solid metals' calculated surface energies exceed their liquids' measured surface tensions), and were 0.76 J/m² too high on average, most of all on nitrides, SiC and diamond, and their differences were worse than predicting none (1.04 against 0.54 J/m²). The dipole is unchecked. Where two metals' barriers were calculated to differ by 0.65 eV or more, the measured difference was typically a third of that, so a ranking of metals is the calculation's, and may not hold in real contacts. The 25 electron barriers that were calculated at 0.6 eV or less, with 1.5 eV or more for holes, were 0.5 eV too low on average. About a fifth of the library was added after this comparison: most of its magnets, ordered alloys and semimetals, every crystal of over 24 atoms, and those with Pr, Nd or a noble gas. Eleven electron barriers with those metals, seven of them Cr's, were then 0.77 eV off, or 0.43 without Cr on BN, which was 2.2 eV too low. Three more were stopped unfinished.", "properties": {"electron barrier": {"bar": "missed, with an error in a change of substrate of 0.63 eV, against a bar of 0.40 and 1.31 for predicting no change", "least_change_taken_as_resolved": "0.65 eV"}, "hole barrier": {"bar": "missed, with an error in a change of substrate of 0.80 eV, against a bar of 0.40 and 1.71 for predicting no change", "least_change_taken_as_resolved": "0.8 eV"}}, "failed": {"a barrier's change between two metals on one substrate": "an error of 0.44 eV, against a bar of 0.40 and 0.38 for predicting no change", "work of separation": "an error in a change of 1.04 J/m², against a bar of 0.45 and 0.54 for predicting no change"}}, "known_limit": "Against measurements of liquid metals on crystals with a gap, this method's works of separation did worse than predicting no change. They are those of ideal, clean faces, and can be many times the measured ones, above all on diamond, SiC and nitrides.", "warnings": ["Nothing tests how far the two crystals would react in time, or whether this interface could be grown. Other faces, endings or oxygen contents can give very different values."], "caution": "Some of these results are doubtful; see the notes after them.", "substrate": {"formula": "K2S3", "space_group": "Cmc2_1", "lattice_lengths_A": [7.272, 9.871, 7.346], "face": "(110)", "cells_in_the_ending": 1, "outer_planes_before_relaxing": "KS, S at 1.3 Å, KS at 2.0 Å, KS at 3.0 Å", "on_the_relaxed_bare_face": "each element's outermost atom lies at a depth of 0.0 Å for S and 0.1 Å for K", "hse06_gap_eV": 2.37, "r2scan_rvv10_gap_without_spin_orbit_coupling_eV": 1.57, "spin_orbit_coupling_included": false, "bare_ionisation_energy_eV": 4.4, "bare_electron_affinity_eV": 2.03}, "film": {"formula": "AcH2", "space_group": "Fm-3m", "lattice_lengths_A": [5.901, 5.901, 5.901], "face": "(111)", "cells_in_the_ending": 1, "outer_planes_before_relaxing": "H, Ac at 0.9 Å, H at 1.7 Å", "on_the_relaxed_bare_face": "each element's outermost atom lies at a depth of 0.0 Å for H and 0.9 Å for Ac", "note": "The lattice lengths are the unstrained crystal's, and the bare levels the strained film's.", "bare_work_function_eV": 2.32}, "fit": "6 cells of AcH₂(111) on 2 of K₂S₃(110), with [1-21] along [001], in 90.1 Å² and 152 atoms; the film is strained by +1.6% and −2.1% in the plane and +0.3% along its normal", "values": {"electron_barrier_eV": 0.55, "hole_barrier_eV": 1.82, "work_of_separation_J_per_m2": 1.87, "shortest_distance_across_A": 2.8, "interface_dipole_eV": -0.26}, "standard_errors": {}, "definitions": {"electron_barrier_eV": "The substrate's conduction edge less the Fermi level.", "hole_barrier_eV": "The Fermi level less the substrate's valence edge.", "work_of_separation_J_per_m2": "The energy to part the interface into two relaxed slabs, with the film still strained.", "shortest_distance_across_A": "The shortest distance between an atom of the substrate and one of the film.", "interface_dipole_eV": "How far joining raises the film's levels against the substrate's, from where a common vacuum level puts them."}, "search": ["the learned potential PET-MAD, with D3's dispersion, relaxed 32 placings, and has a work of separation of 1.17 J/m² for this one", "K₂S₃ ends, before relaxing and in one cell of its face, in KS, S at 1.3 Å, KS at 2.0 Å, KS at 3.0 Å", "AcH₂ ends, before relaxing and in one cell of its face, in H, Ac at 0.9 Å, H at 1.7 Å"], "other_endings": [], "bonding": "shortest distance across 2.80 Å (H–S, the film's atom first); contacts within 1.17 times their covalent radii and 0.7 Å of both atoms' shortest: Ac–S 14.4 per nm² at 2.88–3.23 Å", "structure": {"cell_A": [[0.0, 7.346, 0.0], [-12.261, 0.0, 0.0], [0.0, 0.0, 50.4]], "symbols": "K S S K S S K S S K K S S K S S K S S K K S S K S S K S S K K S S K S S K S S K K S S K S S K S S K K S S K S S K S S K K S S K S S K S S K K S S K S S K S S K H Ac H H Ac H H Ac H H Ac H H Ac H H Ac H H Ac H H Ac H H Ac H H Ac H H Ac H H Ac H H Ac H H Ac H H Ac H H Ac H H Ac H H Ac H H Ac H H Ac H H Ac H H Ac H H Ac H H Ac H", "substrate_atoms": 80, "positions_from_the_learned_potential_A": [[-0.76, 0.17, 7.35], [-3.81, 0.84, 7.25], [-4.85, 2.2, 8.42], [-4.13, 5.57, 9.1], [-1.05, 4.87, 9.23], [-5.5, 1.19, 10.14], [-2.42, 2.01, 10.26], [-1.61, 6.03, 10.88], [-2.97, 4.86, 11.96], [-6.04, 3.68, 12.19], [-4.86, 0.01, 13.05], [-1.76, 1.19, 13.27], [-3.11, 2.36, 14.34], [-2.31, 5.72, 14.93], [-5.35, 4.86, 15.14], [-3.74, 1.19, 15.94], [-0.65, 2.04, 16.16], [-5.97, 6.04, 16.75], [-1.19, 4.86, 17.82], [-4.23, 3.68, 18.04], [-3.04, 0.01, 18.91], [-6.08, 1.19, 19.12], [-1.3, 2.36, 20.19], [-0.49, 5.72, 20.78], [-3.53, 4.86, 21.0], [-1.92, 1.19, 21.8], [-4.96, 2.04, 22.01], [-4.15, 6.04, 22.6], [-5.5, 4.86, 23.68], [-2.41, 3.68, 23.89], [-1.26, 0.04, 24.65], [-4.25, 1.28, 25.06], [-5.66, 2.26, 26.26], [-4.79, 5.76, 26.63], [-1.86, 4.89, 27.06], [-0.15, 1.07, 27.63], [-3.07, 1.94, 27.98], [-2.27, 6.18, 28.66], [-3.85, 5.4, 29.94], [-11.88, 3.88, 28.86], [-6.89, 0.17, 7.35], [-9.94, 0.84, 7.25], [-10.98, 2.2, 8.42], [-10.27, 5.57, 9.1], [-7.18, 4.87, 9.23], [-11.63, 1.19, 10.14], [-8.55, 2.01, 10.26], [-7.74, 6.03, 10.88], [-9.1, 4.86, 11.96], [-12.17, 3.68, 12.19], [-10.99, 0.01, 13.05], [-7.9, 1.19, 13.27], [-9.24, 2.36, 14.34], [-8.44, 5.72, 14.93], [-11.48, 4.86, 15.14], [-9.87, 1.19, 15.94], [-6.78, 2.04, 16.16], [-12.1, 6.04, 16.75], [-7.32, 4.86, 17.82], [-10.36, 3.68, 18.04], [-9.17, 0.01, 18.91], [-12.21, 1.19, 19.12], [-7.43, 2.36, 20.19], [-6.62, 5.72, 20.78], [-9.66, 4.86, 21.0], [-8.05, 1.19, 21.8], [-11.09, 2.04, 22.01], [-10.28, 6.04, 22.6], [-11.63, 4.86, 23.68], [-8.54, 3.68, 23.89], [-7.26, 0.08, 24.59], [-10.31, 1.22, 24.96], [-11.73, 2.31, 26.05], [-11.09, 5.86, 26.42], [-8.62, 5.38, 28.11], [-6.1, 0.96, 27.85], [-9.19, 1.18, 27.93], [-8.14, 5.83, 30.12], [-9.84, 2.42, 30.56], [-6.38, 3.67, 29.06], [-7.79, 5.65, 43.15], [-7.79, 3.21, 42.38], [-9.84, 4.47, 41.56], [-7.79, 3.22, 39.89], [-9.83, 4.47, 39.01], [-7.79, 5.73, 38.21], [-9.83, 4.46, 36.51], [-7.78, 5.74, 35.68], [-7.77, 3.29, 34.88], [-7.71, 5.87, 33.09], [-7.86, 3.39, 32.38], [-9.83, 4.62, 33.38], [-11.87, 5.65, 43.15], [-11.87, 3.21, 42.38], [-1.66, 4.47, 41.56], [-11.87, 3.22, 39.89], [-1.65, 4.47, 39.01], [-11.88, 5.73, 38.21], [-1.66, 4.46, 36.51], [-11.88, 5.74, 35.68], [-11.88, 3.29, 34.94], [-11.95, 5.82, 33.07], [-11.84, 3.28, 32.49], [-1.51, 4.45, 31.56], [-9.83, 1.98, 43.15], [-9.83, 6.89, 42.38], [-11.88, 0.79, 41.56], [-9.83, 6.89, 39.89], [-11.87, 0.8, 39.01], [-9.83, 2.06, 38.21], [-11.87, 0.79, 36.51], [-9.83, 2.04, 35.78], [-9.83, 7.02, 34.81], [-9.82, 1.99, 33.37], [-9.85, 7.15, 32.23], [-12.0, 0.86, 31.77], [-3.7, 5.65, 43.15], [-3.7, 3.21, 42.38], [-5.75, 4.47, 41.56], [-3.7, 3.22, 39.89], [-5.74, 4.47, 39.01], [-3.7, 5.73, 38.21], [-5.74, 4.46, 36.51], [-3.7, 5.74, 35.66], [-3.71, 3.31, 34.81], [-3.75, 5.79, 33.11], [-3.67, 3.34, 32.32], [-5.77, 4.47, 31.62], [-1.66, 1.98, 43.15], [-1.66, 6.89, 42.38], [-3.71, 0.79, 41.56], [-1.65, 6.89, 39.89], [-3.7, 0.8, 39.01], [-1.66, 2.06, 38.21], [-3.7, 0.79, 36.51], [-1.68, 2.04, 35.7], [-1.68, 6.98, 34.69], [-1.68, 2.02, 33.14], [-1.72, 6.91, 32.09], [-3.7, 1.01, 31.46], [-5.74, 1.98, 43.15], [-5.74, 6.89, 42.38], [-7.79, 0.79, 41.56], [-5.74, 6.89, 39.89], [-7.78, 0.8, 39.01], [-5.74, 2.06, 38.21], [-7.79, 0.79, 36.51], [-5.72, 2.04, 35.7], [-5.75, 7.0, 34.72], [-5.72, 2.06, 33.09], [-5.74, 7.0, 31.99], [-7.73, 0.96, 31.98]], "relaxed_positions_A": [[-0.76, 0.17, 7.35], [-3.81, 0.84, 7.25], [-4.85, 2.2, 8.42], [-4.13, 5.57, 9.1], [-1.05, 4.87, 9.23], [-5.5, 1.19, 10.14], [-2.42, 2.01, 10.26], [-1.61, 6.03, 10.88], [-2.97, 4.86, 11.96], [-6.04, 3.68, 12.19], [-4.86, 0.01, 13.05], [-1.76, 1.19, 13.27], [-3.11, 2.36, 14.34], [-2.31, 5.72, 14.93], [-5.35, 4.86, 15.14], [-3.74, 1.19, 15.94], [-0.65, 2.04, 16.16], [-5.97, 6.04, 16.75], [-1.19, 4.86, 17.82], [-4.23, 3.68, 18.04], [-3.04, 0.01, 18.91], [-6.08, 1.19, 19.12], [-1.3, 2.36, 20.19], [-0.49, 5.72, 20.78], [-3.53, 4.86, 21.0], [-1.92, 1.19, 21.8], [-4.96, 2.04, 22.01], [-4.15, 6.04, 22.6], [-5.5, 4.86, 23.68], [-2.41, 3.68, 23.89], [-1.3, 0.06, 24.58], [-4.28, 1.1, 25.08], [-5.38, 2.06, 26.56], [-5.04, 5.73, 26.74], [-1.15, 5.72, 28.93], [-0.49, 1.3, 27.34], [-2.8, 2.94, 28.46], [0.6, 5.28, 30.01], [-4.42, 4.98, 30.35], [-10.25, 3.28, 27.99], [-6.89, 0.17, 7.35], [-9.94, 0.84, 7.25], [-10.98, 2.2, 8.42], [-10.27, 5.57, 9.1], [-7.18, 4.87, 9.23], [-11.63, 1.19, 10.14], [-8.55, 2.01, 10.26], [-7.74, 6.03, 10.88], [-9.1, 4.86, 11.96], [-12.17, 3.68, 12.19], [-10.99, 0.01, 13.05], [-7.9, 1.19, 13.27], [-9.24, 2.36, 14.34], [-8.44, 5.72, 14.93], [-11.48, 4.86, 15.14], [-9.87, 1.19, 15.94], [-6.78, 2.04, 16.16], [-12.1, 6.04, 16.75], [-7.32, 4.86, 17.82], [-10.36, 3.68, 18.04], [-9.17, 0.01, 18.91], [-12.21, 1.19, 19.12], [-7.43, 2.36, 20.19], [-6.62, 5.72, 20.78], [-9.66, 4.86, 21.0], [-8.05, 1.19, 21.8], [-11.09, 2.04, 22.01], [-10.28, 6.04, 22.6], [-11.63, 4.86, 23.68], [-8.54, 3.68, 23.89], [-7.39, 0.0, 24.59], [-10.43, 1.38, 25.05], [-12.06, 2.48, 25.76], [-11.09, 6.06, 26.62], [-8.14, 5.13, 26.54], [-5.21, 1.01, 28.38], [-8.31, 0.13, 28.36], [-8.1, 5.52, 30.68], [-9.64, 1.87, 30.53], [-6.84, 3.66, 28.8], [-8.02, 5.46, 43.28], [-8.02, 3.03, 42.52], [-10.07, 4.28, 41.7], [-8.02, 3.03, 40.03], [-10.06, 4.28, 39.15], [-8.02, 5.55, 38.35], [-10.06, 4.28, 36.64], [-8.02, 5.58, 35.87], [-8.04, 3.13, 35.03], [-8.01, 5.55, 33.47], [-8.06, 3.2, 32.53], [-10.13, 4.39, 32.99], [-12.11, 5.46, 43.28], [-12.11, 3.03, 42.52], [-1.89, 4.28, 41.7], [-12.1, 3.03, 40.03], [-1.89, 4.28, 39.15], [-12.11, 5.55, 38.35], [-1.89, 4.28, 36.64], [-12.14, 5.55, 35.76], [-12.1, 3.12, 34.8], [-12.3, 5.56, 33.17], [-11.96, 3.04, 32.18], [-1.83, 4.07, 31.75], [-10.06, 1.79, 43.28], [-10.06, 6.7, 42.52], [-12.11, 0.61, 41.7], [-10.06, 6.71, 40.03], [-12.1, 0.61, 39.15], [-10.06, 1.87, 38.35], [-12.11, 0.6, 36.64], [-10.08, 1.87, 35.87], [-10.1, 6.81, 34.9], [-10.13, 1.88, 33.42], [-10.08, 6.85, 32.29], [-12.27, 0.65, 31.81], [-3.93, 5.46, 43.28], [-3.93, 3.03, 42.52], [-5.98, 4.28, 41.7], [-3.93, 3.03, 40.03], [-5.97, 4.28, 39.15], [-3.93, 5.55, 38.35], [-5.98, 4.28, 36.64], [-3.9, 5.58, 35.79], [-3.91, 3.13, 34.94], [-3.73, 5.59, 33.26], [-3.9, 3.08, 32.46], [-5.87, 4.34, 33.35], [-1.89, 1.79, 43.28], [-1.89, 6.7, 42.52], [-3.94, 0.61, 41.7], [-1.89, 6.71, 40.03], [-3.93, 0.61, 39.15], [-1.89, 1.87, 38.35], [-3.93, 0.6, 36.64], [-1.87, 1.85, 35.78], [-1.88, 6.8, 34.9], [-1.81, 1.91, 33.18], [-1.92, 6.45, 31.65], [-3.89, 0.72, 31.62], [-5.98, 1.79, 43.28], [-5.98, 6.7, 42.52], [-8.02, 0.61, 41.7], [-5.97, 6.71, 40.03], [-8.02, 0.61, 39.15], [-5.98, 1.87, 38.35], [-8.02, 0.6, 36.64], [-5.97, 1.87, 35.83], [-5.95, 6.81, 34.88], [-5.91, 1.79, 33.13], [-5.97, 6.65, 32.29], [-7.99, 0.67, 33.1]], "largest_force_eV_per_A": 0.054}, "notes_on_the_results": {"warnings": ["The joined cell has rearranged, moving an atom of S in K₂S₃ by 3.4 Å and an atom of H in AcH₂ by 1.8 Å, and another search could end elsewhere.", "The crystals have begun to react or mix, and the values include that. These atoms have lost at least half of their shortest bonds to their own crystal, and are bonded to the other: 4 S of K₂S₃ (from S to Ac)."]}, "run_times": ["structure search with the learned potential PET-MAD and D3 (152 atoms): 367 s on 16 vCPUs (AMD EPYC).", "r²SCAN+rVV10 potentials and edges of a bulk crystal in our DFT code (10 atoms): 6 s on 16 vCPUs (AMD EPYC).", "HSE06 band edges of a bulk crystal in our DFT code (10 atoms): 12 s on 16 vCPUs (AMD EPYC).", "r²SCAN+rVV10 relaxation of a slab in our DFT code, 4 runs (72 to 152 atoms): 228 to 3,989 s each on 16 vCPUs (Intel Xeon).", "r²SCAN+rVV10 single point of a slab in our DFT code (152 atoms): 796 s on 60 vCPUs (Intel Xeon).", "r²SCAN+rVV10 relaxation of a slab in our DFT code (80 atoms): 123 s on 16 vCPUs (Intel Xeon).", "r²SCAN+rVV10 single point of a slab in our DFT code (80 atoms): 134 s on 16 vCPUs (Intel Xeon).", "r²SCAN+rVV10 single point of a slab in our DFT code (72 atoms): 266 s on 16 vCPUs (Intel Xeon).", "a step, with no result as it stopped with an error, 2 runs: 7 to 9 s each on 16 vCPUs (Intel Xeon)."]}